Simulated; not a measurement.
{"material": "F-43m DyNiSb(110) on P-3m1 ZrS₂(0001)", "family": "junctions of semiconductors and insulators", "design": {"substrate": "ZrS2", "film": "DyNiSb", "fit": 1}, "method": "One abrupt interface between two stoichiometric slabs in vacuum, at 0 K, with the film strained to the substrate. Indices are on the axes of each space group's standard setting. Each crystal was relaxed beforehand in r²SCAN+rVV10 in VASP. The learned potential PET-MAD ranked its faces and endings, and with D3 chose the arrangement, and but for magnetic metals and some other magnets set the film's thinning and inner displacements and each slab's far face, which DFT holds as they are. r²SCAN+rVV10 in our DFT code (PAW, 480 eV, dipole correction) relaxed up to 6 Å on each side of the interface, and the same atoms of each slab alone, for up to three pairs of endings. The values are those of the pair with the highest work of separation less the cost of its two cuts, which is the potential's less what the bare slabs gain in DFT. Band edges are those of the unstrained bulk crystals in HSE06, plus any spin–orbit shift from r²SCAN in VASP, lined up by the atoms' potentials in each slab's middle, and followed to the interface along any field there.", "check_against_measurements": {"summary": "The valence offsets were compared with published measurements on 103 pairs, whatever face was measured, and the conduction offsets on 40, many of them derived from measured gaps. They were 0.91 and 0.93 eV off (root mean square). Half of the valence offsets were within 0.38 eV, but 19 missed by over 1 eV, and the worst by 3.9 eV. Sorted afterwards, those with a face that is said to be made neutral by a partly filled plane, or with a warning of a field, did no better than predicting no change, and those with a gap of over 6 eV were about 1.2 eV off. The work and the dipole are unchecked. About a fifth of the library was added after this comparison: most of its magnets, ordered alloys and semimetals, every crystal of over 24 atoms, and those with Pr, Nd or a noble gas.", "properties": {"valence offset": {"bar": "missed, with a mean error in a change of 0.92 eV, against a bar of 0.35 and 1.76 for predicting no change", "least_change_taken_as_resolved": "0.95 eV"}, "conduction offset": {"bar": "missed, with a mean error in a change of 0.70 eV, against a bar of 0.35 and 1.42 for predicting no change", "least_change_taken_as_resolved": "0.95 eV"}}}, "known_limit": "Where our DFT code holds a lanthanide's 4f shell in the core, it uses pslibrary's PAW files with an added f projector. That projector was set by agreement with VASP, so a repeat in VASP isn't wholly independent.", "warnings": ["The 4f electrons of Dy are held in the core, as for a trivalent atom, by pslibrary's PAW files with an added f projector that was set by agreement with VASP.", "Nothing tests how far the two crystals would react in time, or whether this interface could be grown. Other faces, endings or oxygen contents can give very different values."], "caution": "Some of these results are doubtful; see the notes after them.", "substrate": {"formula": "ZrS2", "space_group": "P-3m1", "lattice_lengths_A": [3.678, 3.678, 5.856], "face": "(0001)", "cells_in_the_ending": 1, "outer_planes_before_relaxing": "S, Zr at 1.4 Å, S at 2.9 Å", "on_the_relaxed_bare_face": "each element's outermost atom lies at a depth of 0.0 Å for S and 1.4 Å for Zr", "hse06_gap_eV": 1.67, "r2scan_rvv10_gap_without_spin_orbit_coupling_eV": 1.17, "spin_orbit_coupling_included": true, "bare_ionisation_energy_eV": 6.84, "bare_electron_affinity_eV": 5.17}, "film": {"formula": "DyNiSb", "space_group": "F-43m", "lattice_lengths_A": [6.294, 6.294, 6.294], "face": "(110)", "cells_in_the_ending": 1, "outer_planes_before_relaxing": "DyNiSb, DyNiSb at 2.2 Å", "on_the_relaxed_bare_face": "each element's outermost atom lies at a depth of 0.0 Å for Sb, 0.1 Å for Dy and 0.3 Å for Ni", "note": "The lattice lengths are the unstrained crystal's, and the bare levels the strained film's.", "hse06_gap_eV": 0.43, "r2scan_rvv10_gap_without_spin_orbit_coupling_eV": 0.41, "spin_orbit_coupling_included": true, "bare_ionisation_energy_eV": 3.95, "bare_electron_affinity_eV": 3.52}, "fit": "4 cells of DyNiSb(110) on 10 of ZrS₂(0001), with [001] along [1-100], in 117.1 Å² and 240 atoms; the film is strained by +3.3% and +1.2% in the plane and −1.4% along its normal", "values": {"valence_offset_eV": 1.16, "conduction_offset_eV": -0.08, "work_of_separation_J_per_m2": 1.08, "shortest_distance_across_A": 2.25, "interface_dipole_eV": -1.73, "alignment": "between types I and II, as the two conduction edges are nearly level"}, "standard_errors": {}, "definitions": {"valence_offset_eV": "The film's valence edge less the substrate's.", "conduction_offset_eV": "The film's conduction edge less the substrate's.", "work_of_separation_J_per_m2": "The energy to part the interface into two relaxed slabs, with the film still strained.", "shortest_distance_across_A": "The shortest distance between an atom of the substrate and one of the film.", "interface_dipole_eV": "How far joining raises the film's levels against the substrate's, from where a common vacuum level puts them."}, "search": ["the learned potential PET-MAD, with D3's dispersion, relaxed 32 placings, and has a work of separation of 1.19 J/m² for this one", "ZrS₂ ends, before relaxing and in one cell of its face, in S, Zr at 1.4 Å, S at 2.9 Å", "DyNiSb ends, before relaxing and in one cell of its face, in DyNiSb, DyNiSb at 2.2 Å", "the potential has no spin, and was given Y in place of Dy"], "other_endings": [], "bonding": "shortest distance across 2.25 Å (Ni–S, the film's atom first); contacts within 1.17 times their covalent radii and 0.7 Å of both atoms' shortest: Ni–S 3.4 per nm² at 2.25–2.42 Å, Dy–S 8.5 per nm² at 2.75–3.07 Å", "structure": {"cell_A": [[0.0, 6.37, 0.0], [-18.389, 0.0, 0.0], [0.0, 0.0, 56.0]], "symbols": "S Zr S S Zr S S Zr S S Zr S S Zr S S Zr S S Zr S S Zr S S Zr S S Zr S S Zr S S Zr S S Zr S S Zr S S Zr S S Zr S S Zr S S Zr S S Zr S S Zr S S Zr S S Zr S S Zr S S Zr S S Zr S S Zr S S Zr S S Zr S S Zr S S Zr S S Zr S S Zr S S Zr S S Zr S S Zr S S Zr S S Zr S S Zr S S Zr S S Zr S Dy Ni Sb Dy Ni Sb Dy Ni Sb Dy Ni Sb Dy Ni Sb Dy Ni Sb Dy Ni Sb Dy Ni Sb Dy Ni Sb Dy Ni Sb Dy Ni Sb Dy Ni Sb Dy Ni Sb Dy Ni Sb Dy Ni Sb Dy Ni Sb Dy Ni Sb Dy Ni Sb Dy Ni Sb Dy Ni Sb Dy Ni Sb Dy Ni Sb Dy Ni Sb Dy Ni Sb Dy Ni Sb Dy Ni Sb Dy Ni Sb Dy Ni Sb Dy Ni Sb Dy Ni Sb Dy Ni Sb Dy Ni Sb Dy Ni Sb Dy Ni Sb Dy Ni Sb Dy Ni Sb Dy Ni Sb Dy Ni Sb Dy Ni Sb Dy Ni Sb", "substrate_atoms": 120, "positions_from_the_learned_potential_A": [[-12.87, 1.05, 6.75], [-14.72, 6.36, 8.19], [-14.71, 2.12, 9.62], [-12.87, 1.06, 12.54], [-14.71, -0.0, 13.98], [-14.71, 2.12, 15.42], [-12.87, 1.06, 18.4], [-14.71, -0.0, 19.84], [-14.71, 2.12, 21.28], [-12.88, 1.01, 24.0], [-14.71, 0.02, 25.46], [-14.61, 2.17, 26.98], [-14.71, 4.24, 6.75], [-16.55, 3.17, 8.19], [-16.55, 5.3, 9.62], [-14.71, 4.25, 12.54], [-16.55, 3.19, 13.98], [-16.55, 5.31, 15.42], [-14.71, 4.25, 18.4], [-16.55, 3.19, 19.84], [-16.55, 5.31, 21.28], [-14.79, 4.27, 24.02], [-16.51, 3.19, 25.55], [-16.3, 5.26, 27.18], [-9.2, 1.05, 6.75], [-11.04, 6.36, 8.19], [-11.03, 2.12, 9.62], [-9.19, 1.06, 12.54], [-11.03, -0.0, 13.98], [-11.03, 2.12, 15.42], [-9.19, 1.06, 18.4], [-11.03, -0.0, 19.84], [-11.03, 2.12, 21.28], [-9.11, 1.04, 24.18], [-11.05, 0.02, 25.45], [-11.14, 2.17, 26.98], [-11.03, 4.24, 6.75], [-12.88, 3.17, 8.19], [-12.87, 5.3, 9.62], [-11.03, 4.25, 12.54], [-12.87, 3.19, 13.98], [-12.87, 5.31, 15.42], [-11.03, 4.25, 18.4], [-12.87, 3.19, 19.84], [-12.87, 5.31, 21.28], [-10.96, 4.27, 24.02], [-12.88, 3.19, 25.31], [-12.88, 5.28, 26.84], [-5.52, 1.05, 6.75], [-7.36, 6.36, 8.19], [-7.36, 2.12, 9.62], [-5.52, 1.06, 12.54], [-7.36, -0.0, 13.98], [-7.36, 2.12, 15.42], [-5.52, 1.06, 18.4], [-7.36, -0.0, 19.84], [-7.36, 2.12, 21.28], [-5.5, 1.0, 24.36], [-7.38, 6.33, 25.7], [-7.46, 2.13, 27.15], [-7.36, 4.24, 6.75], [-9.2, 3.17, 8.19], [-9.19, 5.3, 9.62], [-7.36, 4.25, 12.54], [-9.19, 3.19, 13.98], [-9.19, 5.31, 15.42], [-7.36, 4.25, 18.4], [-9.19, 3.19, 19.84], [-9.19, 5.31, 21.28], [-7.31, 4.27, 24.25], [-9.25, 3.19, 25.55], [-9.45, 5.26, 27.18], [-1.84, 1.05, 6.75], [-3.68, 6.36, 8.19], [-3.68, 2.12, 9.62], [-1.84, 1.06, 12.54], [-3.68, -0.0, 13.98], [-3.68, 2.12, 15.42], [-1.84, 1.06, 18.4], [-3.68, -0.0, 19.84], [-3.68, 2.12, 21.28], [-1.86, 1.0, 24.35], [-3.68, 6.29, 25.78], [-3.68, 2.07, 27.24], [-3.68, 4.24, 6.75], [-5.52, 3.17, 8.19], [-5.52, 5.3, 9.62], [-3.68, 4.25, 12.54], [-5.52, 3.19, 13.98], [-5.52, 5.31, 15.42], [-3.68, 4.25, 18.4], [-5.52, 3.19, 19.84], [-5.52, 5.31, 21.28], [-3.68, 4.23, 24.33], [-5.54, 3.16, 25.73], [-5.62, 5.21, 27.37], [-16.55, 1.05, 6.75], [-0.0, 6.36, 8.19], [-0.0, 2.12, 9.62], [-16.55, 1.06, 12.54], [0.0, 0.0, 13.98], [0.0, 2.12, 15.42], [-16.55, 1.06, 18.4], [0.0, 0.0, 19.84], [0.0, 2.12, 21.28], [-16.64, 1.03, 24.18], [-18.37, 6.33, 25.7], [-18.29, 2.13, 27.15], [-0.0, 4.24, 6.75], [-1.84, 3.17, 8.19], [-1.84, 5.3, 9.62], [0.0, 4.25, 12.54], [-1.84, 3.19, 13.98], [-1.84, 5.31, 15.42], [0.0, 4.25, 18.4], [-1.84, 3.19, 19.84], [-1.84, 5.31, 21.28], [-0.05, 4.27, 24.25], [-1.83, 3.16, 25.72], [-1.74, 5.21, 27.37], [-1.38, 0.9, 49.18], [-17.47, 2.58, 49.01], [-1.37, 4.04, 49.25], [-17.46, 4.13, 46.98], [-1.37, 5.7, 46.99], [-3.67, 0.91, 47.01], [-1.37, 0.93, 44.78], [-3.67, 2.49, 44.78], [-1.37, 4.1, 44.78], [-17.46, 4.12, 42.59], [-1.37, 5.68, 42.59], [-17.46, 0.91, 42.59], [-1.37, 0.93, 40.4], [-17.46, 2.49, 40.4], [-1.37, 4.1, 40.4], [-17.46, 4.12, 38.2], [-1.37, 5.68, 38.2], [-17.46, 0.91, 38.2], [-1.37, 0.93, 36.01], [-17.46, 2.49, 36.01], [-1.37, 4.1, 36.01], [-17.44, 4.13, 33.79], [-1.36, 5.65, 33.85], [-17.43, 0.94, 33.84], [-1.37, 0.99, 31.78], [-17.43, 2.49, 31.61], [-1.41, 4.11, 31.59], [-17.65, 3.91, 29.2], [-1.46, 5.73, 29.55], [-17.54, 0.66, 29.77], [-5.97, 0.9, 49.18], [-3.68, 2.58, 49.01], [-5.97, 4.04, 49.25], [-3.67, 4.13, 46.98], [-5.97, 5.7, 46.99], [-8.27, 0.91, 47.01], [-5.97, 0.93, 44.78], [-8.27, 2.49, 44.78], [-5.97, 4.1, 44.78], [-3.67, 4.12, 42.59], [-5.97, 5.68, 42.59], [-3.67, 0.91, 42.59], [-5.97, 0.93, 40.4], [-3.67, 2.49, 40.4], [-5.97, 4.1, 40.4], [-3.67, 4.12, 38.2], [-5.97, 5.68, 38.2], [-3.67, 0.91, 38.2], [-5.97, 0.93, 36.01], [-3.67, 2.49, 36.01], [-5.97, 4.1, 36.01], [-3.67, 4.15, 33.83], [-5.99, 5.65, 33.85], [-3.67, 0.96, 33.86], [-5.97, 0.99, 31.78], [-3.67, 2.57, 31.6], [-5.94, 4.11, 31.58], [-3.68, 4.03, 29.18], [-5.89, 5.74, 29.55], [-3.67, 0.72, 29.83], [-10.57, 0.9, 49.18], [-8.27, 2.58, 49.01], [-10.57, 4.04, 49.25], [-8.27, 4.13, 46.98], [-10.57, 5.7, 46.99], [-12.87, 0.91, 47.01], [-10.57, 0.93, 44.78], [-12.87, 2.49, 44.78], [-10.57, 4.1, 44.78], [-8.27, 4.12, 42.59], [-10.57, 5.68, 42.59], [-8.27, 0.91, 42.59], [-10.57, 0.93, 40.4], [-8.27, 2.49, 40.4], [-10.57, 4.1, 40.4], [-8.27, 4.12, 38.2], [-10.57, 5.68, 38.2], [-8.27, 0.91, 38.2], [-10.57, 0.93, 36.01], [-8.27, 2.49, 36.01], [-10.57, 4.1, 36.01], [-8.29, 4.13, 33.79], [-10.59, 5.65, 33.82], [-8.3, 0.94, 33.83], [-10.61, 0.87, 31.63], [-8.29, 2.5, 31.6], [-10.54, 4.02, 31.44], [-8.08, 3.92, 29.19], [-10.33, 5.61, 29.4], [-8.2, 0.67, 29.77], [-15.17, 0.9, 49.18], [-12.87, 2.58, 49.01], [-15.16, 4.04, 49.25], [-12.87, 4.13, 46.98], [-15.17, 5.7, 46.99], [-17.47, 0.91, 47.01], [-15.17, 0.93, 44.78], [-17.46, 2.49, 44.78], [-15.17, 4.1, 44.78], [-12.87, 4.12, 42.59], [-15.16, 5.68, 42.59], [-12.87, 0.91, 42.59], [-15.17, 0.93, 40.4], [-12.87, 2.49, 40.4], [-15.17, 4.1, 40.4], [-12.87, 4.12, 38.2], [-15.16, 5.68, 38.2], [-12.87, 0.91, 38.2], [-15.17, 0.93, 36.01], [-12.87, 2.49, 36.01], [-15.17, 4.1, 36.01], [-12.87, 4.1, 33.74], [-15.15, 5.65, 33.82], [-12.87, 0.92, 33.84], [-15.12, 0.86, 31.63], [-12.87, 2.44, 31.56], [-15.2, 4.01, 31.44], [-12.87, 3.63, 29.05], [-15.41, 5.6, 29.4], [-12.87, 0.5, 29.6]], "relaxed_positions_A": [[-12.87, 1.05, 6.75], [-14.72, 6.36, 8.19], [-14.71, 2.12, 9.62], [-12.87, 1.06, 12.54], [-14.71, 0.0, 13.98], [-14.71, 2.12, 15.42], [-12.87, 1.06, 18.4], [-14.71, 0.0, 19.84], [-14.71, 2.12, 21.28], [-12.87, 1.02, 24.03], [-14.71, 0.02, 25.49], [-14.61, 2.17, 27.04], [-14.71, 4.24, 6.75], [-16.55, 3.17, 8.19], [-16.55, 5.3, 9.62], [-14.71, 4.25, 12.54], [-16.55, 3.19, 13.98], [-16.55, 5.31, 15.42], [-14.71, 4.25, 18.4], [-16.55, 3.19, 19.84], [-16.55, 5.31, 21.28], [-14.77, 4.27, 24.04], [-16.5, 3.17, 25.57], [-16.31, 5.25, 27.2], [-9.2, 1.05, 6.75], [-11.04, 6.36, 8.19], [-11.03, 2.12, 9.62], [-9.19, 1.06, 12.54], [-11.03, 0.0, 13.98], [-11.03, 2.12, 15.42], [-9.19, 1.06, 18.4], [-11.03, 0.0, 19.84], [-11.03, 2.12, 21.28], [-9.11, 1.03, 24.19], [-11.04, 0.02, 25.49], [-11.14, 2.17, 27.04], [-11.03, 4.24, 6.75], [-12.88, 3.17, 8.19], [-12.87, 5.3, 9.62], [-11.03, 4.25, 12.54], [-12.87, 3.19, 13.98], [-12.87, 5.31, 15.42], [-11.03, 4.25, 18.4], [-12.87, 3.19, 19.84], [-12.87, 5.31, 21.28], [-10.97, 4.27, 24.04], [-12.87, 3.19, 25.36], [-12.87, 5.28, 26.88], [-5.52, 1.05, 6.75], [-7.36, 6.36, 8.19], [-7.36, 2.12, 9.62], [-5.52, 1.06, 12.54], [-7.36, 0.0, 13.98], [-7.36, 2.12, 15.42], [-5.52, 1.06, 18.4], [-7.36, 0.0, 19.84], [-7.36, 2.12, 21.28], [-5.5, 1.0, 24.37], [-7.39, 6.33, 25.74], [-7.49, 2.1, 27.21], [-7.36, 4.24, 6.75], [-9.2, 3.17, 8.19], [-9.19, 5.3, 9.62], [-7.36, 4.25, 12.54], [-9.19, 3.19, 13.98], [-9.19, 5.31, 15.42], [-7.36, 4.25, 18.4], [-9.19, 3.19, 19.84], [-9.19, 5.31, 21.28], [-7.31, 4.25, 24.3], [-9.25, 3.17, 25.58], [-9.44, 5.25, 27.2], [-1.84, 1.05, 6.75], [-3.68, 6.36, 8.19], [-3.68, 2.12, 9.62], [-1.84, 1.06, 12.54], [-3.68, 0.0, 13.98], [-3.68, 2.12, 15.42], [-1.84, 1.06, 18.4], [-3.68, 0.0, 19.84], [-3.68, 2.12, 21.28], [-1.85, 1.0, 24.37], [-3.68, 6.32, 25.79], [-3.68, 2.05, 27.3], [-3.68, 4.24, 6.75], [-5.52, 3.17, 8.19], [-5.52, 5.3, 9.62], [-3.68, 4.25, 12.54], [-5.52, 3.19, 13.98], [-5.52, 5.31, 15.42], [-3.68, 4.25, 18.4], [-5.52, 3.19, 19.84], [-5.52, 5.31, 21.28], [-3.68, 4.22, 24.4], [-5.54, 3.14, 25.78], [-5.63, 5.22, 27.42], [-16.55, 1.05, 6.75], [-0.0, 6.36, 8.19], [-0.0, 2.12, 9.62], [-16.55, 1.06, 12.54], [0.0, 0.0, 13.98], [0.0, 2.12, 15.42], [-16.55, 1.06, 18.4], [0.0, 0.0, 19.84], [0.0, 2.12, 21.28], [-16.64, 1.03, 24.19], [-18.36, 6.33, 25.74], [-18.26, 2.1, 27.21], [-0.0, 4.24, 6.75], [-1.84, 3.17, 8.19], [-1.84, 5.3, 9.62], [0.0, 4.25, 12.54], [-1.84, 3.19, 13.98], [-1.84, 5.31, 15.42], [0.0, 4.25, 18.4], [-1.84, 3.19, 19.84], [-1.84, 5.31, 21.28], [-0.05, 4.25, 24.3], [-1.81, 3.14, 25.78], [-1.73, 5.22, 27.42], [-1.38, 0.89, 49.17], [-17.47, 2.57, 49.01], [-1.37, 4.03, 49.25], [-17.46, 4.12, 46.98], [-1.37, 5.7, 46.99], [-3.68, 0.9, 47.0], [-1.37, 0.93, 44.78], [-3.67, 2.49, 44.78], [-1.37, 4.09, 44.78], [-17.46, 4.11, 42.59], [-1.37, 5.67, 42.59], [-17.47, 0.91, 42.59], [-1.37, 0.93, 40.39], [-17.46, 2.49, 40.39], [-1.37, 4.09, 40.39], [-17.46, 4.11, 38.2], [-1.37, 5.67, 38.2], [-17.47, 0.91, 38.2], [-1.37, 0.93, 36.01], [-17.46, 2.49, 36.01], [-1.37, 4.09, 36.01], [-17.45, 4.11, 33.79], [-1.37, 5.66, 33.86], [-17.44, 0.91, 33.86], [-1.38, 1.01, 31.79], [-17.46, 2.49, 31.62], [-1.41, 4.12, 31.61], [-17.68, 3.95, 29.21], [-1.46, 5.74, 29.59], [-17.54, 0.68, 29.8], [-5.97, 0.89, 49.17], [-3.68, 2.57, 49.01], [-5.97, 4.03, 49.25], [-3.67, 4.12, 46.98], [-5.97, 5.7, 46.99], [-8.27, 0.9, 47.0], [-5.97, 0.93, 44.78], [-8.27, 2.49, 44.78], [-5.97, 4.09, 44.78], [-3.67, 4.11, 42.59], [-5.97, 5.67, 42.59], [-3.67, 0.91, 42.59], [-5.97, 0.93, 40.39], [-3.67, 2.49, 40.39], [-5.97, 4.09, 40.39], [-3.67, 4.11, 38.2], [-5.97, 5.67, 38.2], [-3.67, 0.91, 38.2], [-5.97, 0.93, 36.01], [-3.67, 2.49, 36.01], [-5.97, 4.09, 36.01], [-3.67, 4.13, 33.84], [-5.98, 5.66, 33.86], [-3.67, 0.92, 33.89], [-5.97, 1.01, 31.8], [-3.67, 2.56, 31.63], [-5.94, 4.12, 31.61], [-3.67, 4.05, 29.19], [-5.88, 5.74, 29.59], [-3.67, 0.74, 29.86], [-10.57, 0.89, 49.17], [-8.27, 2.57, 49.01], [-10.57, 4.03, 49.25], [-8.27, 4.12, 46.98], [-10.57, 5.7, 46.99], [-12.87, 0.9, 47.0], [-10.57, 0.93, 44.78], [-12.87, 2.49, 44.78], [-10.57, 4.09, 44.78], [-8.27, 4.11, 42.59], [-10.57, 5.67, 42.59], [-8.27, 0.91, 42.59], [-10.57, 0.93, 40.39], [-8.27, 2.49, 40.39], [-10.57, 4.09, 40.39], [-8.27, 4.11, 38.2], [-10.57, 5.67, 38.2], [-8.27, 0.91, 38.2], [-10.57, 0.93, 36.01], [-8.27, 2.49, 36.01], [-10.57, 4.09, 36.01], [-8.29, 4.11, 33.79], [-10.58, 5.65, 33.82], [-8.3, 0.91, 33.86], [-10.6, 0.88, 31.65], [-8.28, 2.49, 31.61], [-10.54, 4.03, 31.47], [-8.06, 3.95, 29.2], [-10.3, 5.61, 29.43], [-8.19, 0.68, 29.8], [-15.17, 0.89, 49.17], [-12.87, 2.57, 49.01], [-15.17, 4.03, 49.25], [-12.87, 4.12, 46.98], [-15.17, 5.7, 46.99], [-17.47, 0.9, 47.0], [-15.17, 0.93, 44.78], [-17.46, 2.49, 44.78], [-15.17, 4.09, 44.78], [-12.87, 4.11, 42.59], [-15.17, 5.67, 42.59], [-12.87, 0.91, 42.59], [-15.17, 0.93, 40.39], [-12.87, 2.49, 40.39], [-15.17, 4.09, 40.39], [-12.87, 4.11, 38.2], [-15.17, 5.67, 38.2], [-12.87, 0.91, 38.2], [-15.17, 0.93, 36.01], [-12.87, 2.49, 36.01], [-15.17, 4.09, 36.01], [-12.87, 4.1, 33.74], [-15.16, 5.64, 33.82], [-12.87, 0.9, 33.84], [-15.14, 0.88, 31.65], [-12.87, 2.45, 31.59], [-15.2, 4.02, 31.47], [-12.87, 3.63, 29.1], [-15.44, 5.61, 29.43], [-12.87, 0.52, 29.64]], "largest_force_eV_per_A": 0.022}, "notes_on_the_results": {"warnings": ["In the slab of DyNiSb, the elements' potentials have shifted from the bulk's by amounts that differ by 0.27 eV, and their mean places its edges.", "The joined cell has next to no gap in r²SCAN, so the offsets depend on how the states there are filled."]}, "run_times": ["structure search with the learned potential PET-MAD and D3 (240 atoms): 288 s on 16 vCPUs (AMD EPYC).", "r²SCAN+rVV10 potentials and edges of a bulk crystal in our DFT code, 2 runs (3 atoms): 6 to 11 s each on 16 vCPUs (AMD EPYC, Intel Xeon).", "HSE06 band edges of a bulk crystal in our DFT code (3 atoms): 8 s on 16 vCPUs (AMD EPYC).", "HSE06 band edges of a bulk crystal in our DFT code (3 atoms): 20 s on 16 vCPUs (AMD EPYC).", "r²SCAN+rVV10 relaxation of a slab in our DFT code (240 atoms): 1,386 s on 60 vCPUs (Intel Xeon).", "r²SCAN+rVV10 single point of a slab in our DFT code (240 atoms): 432 s on 60 vCPUs (Intel Xeon).", "r²SCAN+rVV10 relaxation of a slab in our DFT code, 2 runs (120 atoms): 105 to 685 s each on 16 vCPUs (Intel Xeon).", "r²SCAN+rVV10 single point of a slab in our DFT code, 2 runs (120 atoms): 85 to 236 s each on 16 vCPUs (Intel Xeon)."]}